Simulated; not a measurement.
{"formula": "YIrAl4Ge2", "space_group": "R-3m", "property": "orbital make-up of the electronic states", "method": {"name": "r²SCAN, with Löwdin's projections of the states", "program": "our DFT code", "known_error": "In our tests on 61 crystals, our DFT code and VASP agreed within 0.05 eV on a centre and 1 point on a share nine times in ten, but another choice of orbitals often changes a share by 10 to 60% of itself, and typically moves a centre by 0.1 eV, or by 0.3 for an early metal's d and 0.7 for a metal's p."}, "notes": ["Our DFT code projects the states on free atoms' orbitals, made orthogonal by Löwdin's method, and our own script averages over energy, so counts and shares are approximate.", "A shell's centre is the mean energy of the middle 80% of its filled states, over all its element's atoms, and its marks are the means around their 10% and 90% points. Its count includes its share of the bonds, so a formally empty shell has one too.", "Energies are from the Fermi level, and states are counted down to −12 eV, or −17 for Y 4d, Al 3p, Ge 4s and Ge 4p. A shell may have gaps between its marks, so its centre is a mean and needn't be a level. Weight in a distant band can pull a mark far out, and the centre too.", "Densities of states are of both spins, and are converged to about 5%, except beside narrow peaks and in dips. Those at the Fermi level are averaged over about 0.1 eV, so beside a steep edge they take in its tail.", "The rest of the states lies in shells that aren't named, such as most elements' outer s, or in no orbital, as between the atoms. Most metals' empty p shells aren't projected on, so their neighbours' counts and shares take in part of that weight.", "The d shell of Y is wide enough to take in part of the neighbours' states, so its weight in the filled states and at the Fermi level can be too high.", "These states are calculated without spin–orbit coupling, which would split Ir 5d."], "values": {"filled_shells": {"Y 4d": {"electrons_per_atom": 2.0, "centre_eV": -2.69, "lower_mark_eV": -7.7, "upper_mark_eV": -0.8}, "Ir 5d": {"electrons_per_atom": 8.3, "centre_eV": -3.28, "lower_mark_eV": -5.1, "upper_mark_eV": -1.6}, "Al 3p": {"electrons_per_atom": 1.9, "centre_eV": -4.11, "lower_mark_eV": -9.1, "upper_mark_eV": -1.0}, "Ge 4s": {"electrons_per_atom": 1.3, "centre_eV": -8.81, "lower_mark_eV": -10.5, "upper_mark_eV": -4.5}, "Ge 4p": {"electrons_per_atom": 3.2, "centre_eV": -2.78, "lower_mark_eV": -5.7, "upper_mark_eV": -0.9}}, "states_at_the_fermi_level_per_eV_per_atom": 0.24, "mean_states_per_eV_per_atom_in_ranges_from_the_fermi_level": {"−1.5 to 0 eV": 0.36, "−0.3 to 0 eV": 0.25, "0 to 0.3 eV": 0.21, "0 to 1.5 eV": 0.23}, "shares_at_the_fermi_level_percent": {"Al 3p": 46, "Ge 4p": 20, "Ir 5d": 13, "Y 4d": 8, "Ge 4s": 1, "the rest": 12}, "states_at_the_fermi_level_per_eV_per_atom_of_its_element": {"Y 4d": 0.16, "Ir 5d": 0.25, "Al 3p": 0.22, "Ge 4s": 0.008, "Ge 4p": 0.19}}, "structure": {"cell": {"a": 4.11, "c": 31.561}, "sites": [["Y", "3a", 0, 0, 0], ["Ir", "3b", 0, 0, 0.5], ["Al", "6c", 0, 0, 0.1926], ["Al", "6c", 0, 0, 0.4203], ["Ge", "6c", 0, 0, 0.278]], "relaxed_in": "r²SCAN", "starting_structure": "a guess, made by putting other elements into another crystal's structure, and relaxing or resizing it with learned potentials"}, "ground_state": {"method": "r²SCAN", "program": "our DFT code", "energy_above_hull_meV_per_atom": 0, "magnetic_order": "none"}, "notes_on_the_results": {"notes": ["Within 1.5 eV of the Fermi level the density of states, per eV and atom and averaged over about 0.1 eV, is highest (0.68) at the lower end of that range. Within 1.5 eV of the Fermi level it is lowest (0.20) at +0.25 eV."]}, "run_times": {"this_property": ["Our DFT code, r²SCAN single point with density of states (8 atoms, 10×10×10 k-mesh, 19×19×19 k-mesh for the density of states): 24 s on 16 vCPUs (AMD EPYC)."]}}